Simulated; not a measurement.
{"material": "F-43m ZnS(111)A on R-3m YOF(0001)", "family": "junctions of semiconductors and insulators", "design": {"substrate": "YOF", "film": "ZnS", "fit": 1}, "method": "One abrupt interface between two stoichiometric slabs in vacuum, at 0 K, with the film strained to the substrate. Indices are on the axes of each space group's standard setting. Each crystal was relaxed beforehand in r²SCAN+rVV10 in VASP. The learned potential PET-MAD ranked its faces and endings, and with D3 chose the arrangement, and but for magnetic metals and some other magnets set the film's thinning and inner displacements and each slab's far face, which DFT holds as they are. r²SCAN+rVV10 in our DFT code (PAW, 480 eV, dipole correction) relaxed up to 6 Å on each side of the interface, and the same atoms of each slab alone, for up to three pairs of endings. The values are those of the pair with the highest work of separation less the cost of its two cuts, which is the potential's. A further search with PET-MAD and D3 then tried ZnS(111)A with a further neutral ending. Its best pair of endings was relaxed in the same way, with its next if that was within 0.5 J/m², unless the potential put them over 1.5 J/m² behind the first search's best. They're ranked against single points of the first search's leading pair on that build, whose relaxed bare substrate they use where they share it. In that ranking the cuts' costs are from the bare slabs' DFT energies. Any lead of under 0.4 J/m² then counts as a tie, as does one against a further pair that rests on the cost of a slab whose two faces are unlike. Band edges are those of the unstrained bulk crystals in HSE06, plus any spin–orbit shift, lined up by the atoms' potentials in each slab's middle, and followed to the interface along any field there. The spin–orbit shifts of YOF and ZnS are from r²SCAN in VASP.", "check_against_measurements": {"summary": "The valence offsets were compared with published measurements on 103 pairs, whatever face was measured, and the conduction offsets on 40, many of them derived from measured gaps. They were 0.91 and 0.93 eV off (root mean square). Half of the valence offsets were within 0.38 eV, but 19 missed by over 1 eV, and the worst by 3.9 eV. Sorted afterwards, those with a face that is said to be made neutral by a partly filled plane, or with a warning of a field, did no better than predicting no change, and those with a gap of over 6 eV were about 1.2 eV off. The work and the dipole are unchecked. About a fifth of the library was added after this comparison: most of its magnets, ordered alloys and semimetals, every crystal of over 24 atoms, and those with Pr, Nd or a noble gas.", "properties": {"valence offset": {"bar": "missed, with a mean error in a change of 0.92 eV, against a bar of 0.35 and 1.76 for predicting no change", "least_change_taken_as_resolved": "0.95 eV"}, "conduction offset": {"bar": "missed, with a mean error in a change of 0.70 eV, against a bar of 0.35 and 1.42 for predicting no change", "least_change_taken_as_resolved": "0.95 eV"}}}, "known_limit": "Our DFT code often warns that a k-mesh, which is shifted off Γ, lacks the crystal's symmetry. For 107 bulk crystals with that warning, the HSE06 gaps were within 0.1 eV of VASP's. Its effect on the slabs is untested.", "warnings": ["Nothing tests how far the two crystals would react in time, or whether this interface could be grown. Other faces, endings or oxygen contents can give very different values."], "caution": "Some of these results are doubtful; see the notes after them.", "substrate": {"formula": "YOF", "space_group": "R-3m", "lattice_lengths_A": [3.786, 3.786, 18.832], "face": "(0001)", "cells_in_the_ending": 1, "outer_planes_before_relaxing": "F, Y at 1.0 Å, O at 1.6 Å", "on_the_relaxed_bare_face": "each element's outermost atom lies at a depth of 0.0 Å for F, 1.1 Å for Y and 1.6 Å for O", "hse06_gap_eV": 6.66, "r2scan_rvv10_gap_without_spin_orbit_coupling_eV": 5.46, "spin_orbit_coupling_included": true, "bare_ionisation_energy_eV": 7.5, "bare_electron_affinity_eV": 0.84}, "film": {"formula": "ZnS", "space_group": "F-43m", "lattice_lengths_A": [5.37, 5.37, 5.37], "face": "(111)A", "cells_in_the_ending": 4, "outer_planes_before_relaxing": "Zn₃, S₄ at 0.8 Å", "on_the_relaxed_bare_face": "each element's outermost atom lies at a depth of 0.0 Å for Zn and 0.1 Å for S", "note": "The lattice lengths are the unstrained crystal's, and the bare levels the strained film's.", "hse06_gap_eV": 3.4, "r2scan_rvv10_gap_without_spin_orbit_coupling_eV": 2.71, "spin_orbit_coupling_included": true, "bare_ionisation_energy_eV": 5.96, "bare_electron_affinity_eV": 2.55}, "fit": "4 cells of ZnS(111)A on 4 of YOF(0001), with [1-10] along [1-210], in 49.7 Å² and 136 atoms; the film is strained by −0.3% and −0.3% in the plane and +0.3% along its normal", "values": {"valence_offset_eV": 2.09, "conduction_offset_eV": -1.16, "work_of_separation_J_per_m2": 0.69, "shortest_distance_across_A": 2.16, "interface_dipole_eV": 0.55, "alignment": "straddling (type I), with the lower conduction edge in ZnS and the higher valence edge in ZnS"}, "standard_errors": {}, "definitions": {"valence_offset_eV": "The film's valence edge less the substrate's.", "conduction_offset_eV": "The film's conduction edge less the substrate's.", "work_of_separation_J_per_m2": "The energy to part the interface into two relaxed slabs, with the film still strained.", "shortest_distance_across_A": "The shortest distance between an atom of the substrate and one of the film.", "interface_dipole_eV": "How far joining raises the film's levels against the substrate's, from where a common vacuum level puts them."}, "search": ["the learned potential PET-MAD, with D3's dispersion, relaxed 32 placings in its first search and 32 more in its further one, and has a work of separation of 0.79 J/m² for the reported placing", "YOF ends, before relaxing and in one cell of its face, in F, Y at 1.0 Å, O at 1.6 Å", "ZnS(111)A is made neutral by a partly filled outer plane, and ends, before relaxing and in 4 cells of its face, in Zn₃, S₄ at 0.8 Å"], "other_endings": ["in the same functional, on the earlier build, with ZnS ending in S, Zn₄ at 2.3 Å, which ranks 0.55 J/m² behind: valence offset +0.38 eV, conduction offset −2.87 eV, dipole −0.21 eV and work of separation 0.27 J/m², with a bare ionisation energy of 6.94 eV for ZnS and S–Y nearest across (its joined cell's furthest atom, of S, moved 2.33 Å; less sure, for a rearranged joined cell and a rearranged bare slab)"], "bonding": "shortest distance across 2.16 Å (Zn–F, the film's atom first); contacts within 1.17 times their covalent radii and 0.7 Å of both atoms' shortest: S–Y 6.0 per nm² at 3.41 Å", "structure": {"cell_A": [[7.572, 0.0, 0.0], [-3.786, 6.558, 0.0], [0.0, 0.0, 56.0]], "symbols": "F Y O O Y F F Y O O Y F F Y O O Y F F Y O O Y F F Y O O Y F F Y O O Y F F Y O O Y F F Y O O Y F F Y O O Y F F Y O O Y F F Y O O Y F F Y O O Y F Zn S S S S Zn Zn Zn Zn S S S S Zn Zn Zn Zn S S S S Zn Zn Zn Zn S S S S Zn Zn Zn Zn S S S S Zn Zn Zn Zn S S S S Zn Zn Zn Zn S S S S Zn Zn Zn Zn S S S S Zn Zn Zn", "substrate_atoms": 72, "positions_from_the_learned_potential_A": [[1.9, 1.1, 6.62], [0.0, 2.19, 7.68], [0.0, 0.0, 8.25], [0.0, 2.19, 9.93], [5.68, 3.28, 10.5], [1.89, 1.09, 11.56], [1.89, 3.28, 12.91], [1.89, 1.09, 13.96], [0.0, 2.19, 14.51], [1.89, 1.09, 16.23], [0.0, 2.19, 16.79], [0.0, 0.0, 17.83], [-0.01, 2.19, 19.23], [5.68, 3.28, 20.28], [1.89, 1.09, 20.8], [1.89, 3.25, 22.52], [1.89, 1.09, 23.04], [0.01, 2.18, 24.17], [0.0, 4.38, 6.62], [-1.89, 5.46, 7.68], [-1.89, 3.28, 8.25], [-1.89, 5.47, 9.93], [7.57, 0.0, 10.5], [0.0, 4.37, 11.56], [-0.0, 6.56, 12.91], [0.0, 4.37, 13.96], [-1.89, 5.46, 14.51], [-0.0, 4.37, 16.23], [-1.89, 5.46, 16.79], [-1.89, 3.28, 17.83], [-1.89, 5.46, 19.23], [7.57, 0.0, 20.24], [0.0, 4.37, 20.84], [3.76, 0.01, 22.52], [0.02, 4.39, 23.08], [-1.9, 5.48, 24.17], [5.68, 1.1, 6.62], [3.79, 2.19, 7.68], [3.79, 0.0, 8.25], [3.79, 2.19, 9.93], [1.89, 3.28, 10.5], [5.68, 1.09, 11.56], [5.68, 3.28, 12.91], [5.68, 1.09, 13.96], [3.79, 2.19, 14.51], [5.68, 1.09, 16.23], [3.79, 2.19, 16.79], [3.79, 0.0, 17.83], [3.79, 2.19, 19.23], [1.89, 3.28, 20.24], [5.68, 1.09, 20.84], [-1.89, 3.28, 22.56], [5.68, 1.06, 23.08], [3.77, 2.18, 24.16], [3.79, 4.38, 6.62], [1.89, 5.46, 7.68], [1.89, 3.28, 8.25], [1.89, 5.47, 9.93], [3.79, 0.0, 10.5], [3.79, 4.37, 11.56], [3.79, 6.56, 12.91], [3.79, 4.37, 13.96], [1.89, 5.46, 14.51], [3.79, 4.37, 16.23], [1.89, 5.46, 16.79], [1.89, 3.28, 17.83], [1.89, 5.47, 19.23], [3.78, 0.0, 20.24], [3.78, 4.38, 20.84], [0.02, 0.01, 22.51], [3.76, 4.39, 23.08], [1.89, 5.47, 24.0], [-0.0, 4.37, 49.38], [-1.79, 3.34, 48.33], [1.8, 3.34, 48.33], [0.0, 6.44, 48.33], [0.0, 0.0, 48.63], [5.79, 1.03, 47.72], [1.79, 1.03, 47.72], [0.01, 4.37, 47.01], [3.79, 4.49, 47.71], [5.68, 1.1, 45.31], [1.9, 1.1, 45.31], [0.01, 4.37, 44.84], [3.79, 4.37, 45.31], [1.98, 5.52, 44.42], [-1.98, 5.52, 44.42], [0.01, 2.09, 44.42], [3.79, 2.19, 44.46], [1.9, 5.46, 42.1], [-1.89, 5.46, 42.1], [0.0, 2.18, 42.1], [3.79, 2.18, 42.1], [1.9, 3.28, 41.31], [-1.89, 3.28, 41.31], [-3.78, 6.56, 41.31], [0.0, 6.56, 41.31], [1.9, 3.28, 38.99], [-1.89, 3.28, 38.99], [-3.78, 6.56, 38.99], [0.0, 6.56, 38.99], [1.9, 1.09, 38.21], [5.68, 1.09, 38.21], [3.79, 4.37, 38.21], [0.0, 4.37, 38.21], [1.9, 1.09, 35.88], [5.68, 1.09, 35.88], [3.79, 4.37, 35.88], [0.0, 4.37, 35.88], [-1.89, 5.46, 35.1], [1.9, 5.46, 35.1], [3.79, 2.18, 35.1], [0.0, 2.18, 35.1], [-1.89, 5.46, 32.77], [1.9, 5.46, 32.77], [3.79, 2.18, 32.77], [0.0, 2.18, 32.77], [-1.89, 3.28, 31.99], [1.9, 3.28, 31.99], [0.0, 6.56, 31.99], [-3.78, 6.56, 31.99], [-1.89, 3.28, 29.65], [1.89, 3.29, 29.68], [0.01, 6.55, 29.68], [3.78, 6.55, 29.68], [5.68, 1.08, 28.85], [1.89, 1.09, 28.96], [0.01, 4.38, 28.85], [3.77, 4.38, 28.85], [5.68, 0.93, 26.54], [1.89, 1.09, 26.62], [0.14, 4.46, 26.54], [3.64, 4.46, 26.55], [-1.9, 5.35, 26.3], [-0.1, 2.25, 26.3], [3.89, 2.25, 26.3]], "relaxed_positions_A": [[1.9, 1.1, 6.62], [0.0, 2.19, 7.68], [0.0, 0.0, 8.25], [0.0, 2.19, 9.93], [5.68, 3.28, 10.5], [1.89, 1.09, 11.56], [1.89, 3.28, 12.91], [1.89, 1.09, 13.96], [0.0, 2.19, 14.51], [1.89, 1.09, 16.23], [0.0, 2.19, 16.79], [0.0, 0.0, 17.83], [-0.01, 2.19, 19.2], [5.68, 3.28, 20.26], [1.89, 1.09, 20.78], [1.89, 3.25, 22.48], [1.89, 1.09, 23.03], [0.01, 2.18, 24.1], [0.0, 4.38, 6.62], [-1.89, 5.46, 7.68], [-1.89, 3.28, 8.25], [-1.89, 5.47, 9.93], [7.57, 0.0, 10.5], [0.0, 4.37, 11.56], [0.0, 6.56, 12.91], [0.0, 4.37, 13.96], [-1.89, 5.46, 14.51], [0.0, 4.37, 16.23], [-1.89, 5.46, 16.79], [-1.89, 3.28, 17.83], [-1.89, 5.45, 19.2], [7.57, 0.0, 20.23], [0.01, 4.38, 20.81], [3.76, 0.01, 22.48], [0.02, 4.39, 23.06], [-1.89, 5.47, 24.1], [5.68, 1.1, 6.62], [3.79, 2.19, 7.68], [3.79, 0.0, 8.25], [3.79, 2.19, 9.93], [1.89, 3.28, 10.5], [5.68, 1.09, 11.56], [5.68, 3.28, 12.91], [5.68, 1.09, 13.96], [3.79, 2.19, 14.51], [5.68, 1.09, 16.23], [3.79, 2.19, 16.79], [3.79, 0.0, 17.83], [3.79, 2.19, 19.2], [1.89, 3.28, 20.23], [5.68, 1.09, 20.81], [-1.89, 3.28, 22.52], [5.68, 1.06, 23.06], [3.78, 2.18, 24.1], [3.79, 4.38, 6.62], [1.89, 5.46, 7.68], [1.89, 3.28, 8.25], [1.89, 5.47, 9.93], [3.79, 0.0, 10.5], [3.79, 4.37, 11.56], [3.79, 6.56, 12.91], [3.79, 4.37, 13.96], [1.89, 5.46, 14.51], [3.79, 4.37, 16.23], [1.89, 5.46, 16.79], [1.89, 3.28, 17.83], [1.89, 5.46, 19.19], [3.79, 0.0, 20.23], [3.78, 4.38, 20.81], [0.02, 0.01, 22.48], [3.76, 4.39, 23.06], [1.89, 5.46, 23.92], [-0.01, 4.38, 49.33], [-1.8, 3.34, 48.28], [1.8, 3.34, 48.28], [-0.0, 6.45, 48.27], [0.0, 0.0, 48.58], [5.78, 1.03, 47.66], [1.79, 1.04, 47.66], [0.01, 4.37, 46.96], [3.79, 4.5, 47.66], [5.67, 1.1, 45.26], [1.9, 1.1, 45.26], [0.0, 4.37, 44.79], [3.78, 4.37, 45.26], [1.98, 5.52, 44.36], [-1.98, 5.52, 44.37], [0.0, 2.09, 44.36], [3.79, 2.19, 44.41], [1.89, 5.47, 42.05], [-1.89, 5.47, 42.05], [-0.0, 2.19, 42.05], [3.79, 2.19, 42.05], [1.89, 3.28, 41.26], [-1.89, 3.28, 41.26], [-3.79, 6.56, 41.26], [-0.0, 6.56, 41.26], [1.89, 3.28, 38.94], [-1.89, 3.28, 38.94], [-3.79, 6.56, 38.94], [-0.0, 6.56, 38.94], [1.89, 1.09, 38.15], [5.68, 1.09, 38.15], [3.79, 4.37, 38.15], [-0.0, 4.37, 38.15], [1.89, 1.09, 35.83], [5.68, 1.09, 35.83], [3.79, 4.37, 35.83], [-0.0, 4.37, 35.83], [-1.89, 5.47, 35.05], [1.89, 5.47, 35.05], [3.79, 2.19, 35.05], [-0.0, 2.19, 35.05], [-1.89, 5.47, 32.72], [1.89, 5.47, 32.72], [3.79, 2.19, 32.72], [-0.0, 2.19, 32.72], [-1.89, 3.28, 31.94], [1.89, 3.28, 31.94], [-0.0, 6.56, 31.94], [-3.79, 6.56, 31.94], [-1.89, 3.28, 29.59], [1.89, 3.29, 29.62], [0.01, 6.55, 29.62], [3.78, 6.55, 29.62], [5.68, 1.08, 28.79], [1.89, 1.09, 28.9], [0.01, 4.38, 28.79], [3.77, 4.38, 28.79], [5.68, 0.92, 26.47], [1.89, 1.09, 26.54], [0.15, 4.46, 26.47], [3.64, 4.46, 26.47], [-1.89, 5.34, 26.26], [-0.11, 2.25, 26.26], [3.89, 2.25, 26.26]], "largest_force_eV_per_A": 0.043}, "notes_on_the_results": {"warnings": ["ZnS's bare levels, and so the dipole, are those of its partly filled plane, and may be far from a real surface's. So may the line-up, where the crystals hardly bond.", "The comparison with measurements was made on an earlier build than this pair's runs, and wasn't repeated on theirs."]}, "run_times": ["structure search with the learned potential PET-MAD and D3 (136 atoms): 413 s on 16 vCPUs (AMD EPYC).", "r²SCAN+rVV10 potentials and edges of a bulk crystal in our DFT code, 2 runs (2 to 6 atoms): 4 to 11 s each on 16 vCPUs (AMD EPYC).", "HSE06 band edges of a bulk crystal in our DFT code, 2 runs (2 to 6 atoms): 9 s each on 16 vCPUs (AMD EPYC, Intel Xeon).", "r²SCAN+rVV10 relaxation of a slab in our DFT code, 3 runs (64 to 136 atoms): 42 to 398 s each on 16 vCPUs (AMD EPYC, Intel Xeon).", "r²SCAN+rVV10 single point of a slab in our DFT code, 3 runs (64 to 136 atoms): 22 to 180 s each on 16 vCPUs (AMD EPYC).", "structure search with the learned potential PET-MAD and D3 (136 atoms): 370 s on 16 vCPUs (AMD EPYC).", "r²SCAN+rVV10 single point of a slab in our DFT code, 3 runs (64 to 136 atoms): 128 to 259 s each on 16 vCPUs (AMD EPYC, Intel Xeon).", "r²SCAN+rVV10 single point of a slab in our DFT code, 2 runs (64 to 72 atoms): 60 to 192 s each on 8 vCPUs (Intel Xeon).", "potentials and band edges of a bulk crystal in our DFT code, in r²SCAN+rVV10, 2 runs (2 to 6 atoms): 3 to 8 s each on 16 vCPUs (AMD EPYC, Intel Xeon).", "r²SCAN+rVV10 relaxation of a slab in our DFT code (136 atoms): 1,124 s on 32 vCPUs (Intel Xeon).", "r²SCAN+rVV10 relaxation of a slab in our DFT code (64 atoms): 70 s on 16 vCPUs (Intel Xeon).", "energies of bare slabs, with their faces cut and relaxed, in the learned potential PET-MAD with D3 (64 atoms): 49 s on 4 vCPUs (Intel Xeon).", "HSE06 band edges of YOF, at listed points and over the zone, in our DFT code (6 atoms): 13 s on 16 vCPUs (AMD EPYC).", "HSE06 band edges of ZnS, at listed points and over the zone, in our DFT code (2 atoms): 8 s on 16 vCPUs (AMD EPYC)."]}